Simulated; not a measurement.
{"series": "Guests in NbC, between the sites", "what_changes": "the guest", "about": "These values are gathered from the members' own records, and the series may have further members that aren't given here. A pair of members is compared in the methods that have both. The methods disagree on it if two put it in opposite orders, each by more than any stated margin, and it's otherwise too close to tell if one is within that margin. Signs are counted likewise. A percentage is null where the mean size is within the margin. Agreement between methods doesn't show that they're right.", "quantities": [{"quantity": "the solution energy from the guest's element, in eV", "methods_and_checks": ["Calculated in the DFT code at 0 K, at r²SCAN's structures, which began from a learned potential's search. The other methods are single points. These solution energies haven't been checked against measurements."], "members": [{"member": "Li", "note": "Its own record lists a doubt.", "r²SCAN": 3.79, "PBEsol": 3.89, "RPBE": 3.89, "optB86b-vdW": 3.82}, {"member": "Be", "note": "Its own record lists a doubt.", "r²SCAN": 2.87, "PBEsol": 2.81, "RPBE": 2.76, "optB86b-vdW": 2.79}, {"member": "Na", "note": "In its lowest form the guest has taken a host atom's site, and pushed that atom out. Its own record lists a doubt.", "r²SCAN": 9.35, "PBEsol": 9.11, "RPBE": 9.13, "optB86b-vdW": 9.22}, {"member": "Mg", "note": "Its own record lists a doubt.", "r²SCAN": 8.39, "PBEsol": 8.8, "RPBE": 8.53, "optB86b-vdW": 8.49}, {"member": "Al", "note": "Its own record lists a doubt.", "r²SCAN": 6.74, "PBEsol": 7.04, "RPBE": 6.74, "optB86b-vdW": 6.81}, {"member": "Si", "note": "Its own record lists a doubt.", "r²SCAN": 6.04, "PBEsol": 6.05, "RPBE": 5.95, "optB86b-vdW": 6.14}, {"member": "Ti", "note": "Its own record lists a doubt.", "r²SCAN": 7.3, "PBEsol": 7.61, "RPBE": 7.35, "optB86b-vdW": 7.39}, {"member": "V", "note": "Its own record lists a doubt.", "r²SCAN": 6.16, "PBEsol": 6.49, "RPBE": 6.19, "optB86b-vdW": 6.32}, {"member": "Cr", "note": "Its own record lists a doubt.", "r²SCAN": 5.97, "PBEsol": 5.89, "RPBE": 5.68, "optB86b-vdW": 5.78}, {"member": "Mn", "note": "Its own record lists a doubt.", "r²SCAN": 4.94, "PBEsol": 4.84, "RPBE": 4.73, "optB86b-vdW": 4.8}, {"member": "Fe", "note": "Its own record lists a doubt.", "r²SCAN": 4.68, "PBEsol": 4.19, "RPBE": 4.25, "optB86b-vdW": 4.21}, {"member": "Co", "note": "Its own record lists a doubt.", "r²SCAN": 3.81, "PBEsol": 3.69, "RPBE": 3.72, "optB86b-vdW": 3.72}, {"member": "Ni", "note": "Its own record lists a doubt.", "r²SCAN": 3.72, "PBEsol": 3.83, "RPBE": 3.84, "optB86b-vdW": 3.86}, {"member": "Cu", "note": "Its own record lists a doubt.", "r²SCAN": 5.37, "PBEsol": 5.53, "RPBE": 5.53, "optB86b-vdW": 5.55}, {"member": "Zn", "note": "Its own record lists a doubt.", "r²SCAN": 6.89, "PBEsol": 7.09, "RPBE": 7.09, "optB86b-vdW": 7.08}, {"member": "Ga", "note": "In its lowest form the guest has taken a host atom's site, and pushed that atom out. Its own record lists a doubt.", "r²SCAN": 7.56, "PBEsol": 7.2, "RPBE": 7.32, "optB86b-vdW": 7.39}, {"member": "Ge", "note": "In its lowest form the guest has taken a host atom's site, and pushed that atom out. Its own record lists a doubt.", "r²SCAN": 7.84, "PBEsol": 7.48, "RPBE": 7.59, "optB86b-vdW": 7.68}, {"member": "Mo", "note": "Its own record lists a doubt.", "r²SCAN": 9.34, "PBEsol": 9.59, "RPBE": 9.08, "optB86b-vdW": 9.39}, {"member": "Ru", "note": "Its own record lists a doubt.", "r²SCAN": 7.62, "PBEsol": 7.98, "RPBE": 7.51, "optB86b-vdW": 7.84}, {"member": "Rh", "note": "Its own record lists a doubt.", "r²SCAN": 6.91, "PBEsol": 6.88, "RPBE": 6.75, "optB86b-vdW": 6.94}, {"member": "Pd", "note": "In its lowest form the guest has taken a host atom's site, and pushed that atom out. Its own record lists a doubt.", "r²SCAN": 7.06, "PBEsol": 6.82, "RPBE": 6.78, "optB86b-vdW": 6.93}, {"member": "Ag", "note": "In its lowest form the guest has taken a host atom's site, and pushed that atom out. Its own record lists a doubt.", "r²SCAN": 8.97, "PBEsol": 8.56, "RPBE": 8.62, "optB86b-vdW": 8.7}, {"member": "Cd", "note": "In its lowest form the guest has taken a host atom's site, and pushed that atom out. Its own record lists a doubt.", "r²SCAN": 10.24, "PBEsol": 9.8, "RPBE": 9.93, "optB86b-vdW": 9.93}, {"member": "In", "note": "In its lowest form the guest has taken a host atom's site, and pushed that atom out. Its own record lists a doubt.", "r²SCAN": 11.07, "PBEsol": 10.65, "RPBE": 10.77, "optB86b-vdW": 10.8}, {"member": "Sn", "note": "In its lowest form the guest has taken a host atom's site, and pushed that atom out. Its own record lists a doubt.", "r²SCAN": 11.35, "PBEsol": 11.22, "RPBE": 11.02, "optB86b-vdW": 11.18}, {"member": "Sb", "note": "In its lowest form the guest has taken a host atom's site, and pushed that atom out. Its own record lists a doubt.", "r²SCAN": 11.44, "PBEsol": 11.1, "RPBE": 11.03, "optB86b-vdW": 11.21}, {"member": "Ta", "note": "In its lowest form the guest has taken a host atom's site, and pushed that atom out. Its own record lists a doubt.", "r²SCAN": 10.03, "PBEsol": 10.23, "RPBE": 9.79, "optB86b-vdW": 10.06}, {"member": "W", "note": "Its own record lists a doubt.", "r²SCAN": 10.14, "PBEsol": 10.41, "RPBE": 9.87, "optB86b-vdW": 10.18}, {"member": "Re", "note": "Its own record lists a doubt.", "r²SCAN": 9.13, "PBEsol": 9.48, "RPBE": 8.92, "optB86b-vdW": 9.26}, {"member": "Os", "note": "Its own record lists a doubt.", "r²SCAN": 8.73, "PBEsol": 9.12, "RPBE": 8.55, "optB86b-vdW": 8.92}, {"member": "Ir", "note": "In its lowest form the guest has taken a host atom's site, and pushed that atom out. Its own record lists a doubt.", "r²SCAN": 7.91, "PBEsol": 7.88, "RPBE": 7.63, "optB86b-vdW": 7.87}, {"member": "Pt", "note": "In its lowest form the guest has taken a host atom's site, and pushed that atom out. Its own record lists a doubt.", "r²SCAN": 7.26, "PBEsol": 7.18, "RPBE": 7.02, "optB86b-vdW": 7.23}, {"member": "Au", "note": "In its lowest form the guest has taken a host atom's site, and pushed that atom out. Its own record lists a doubt.", "r²SCAN": 8.62, "PBEsol": 8.37, "RPBE": 8.32, "optB86b-vdW": 8.47}], "agreement": {"margin": 0.05, "PBEsol against r²SCAN": {"on_each_member's_sign": {"agree": 33, "disagree": 0}, "on_each_pair's_order": {"agree": 505, "disagree": 16, "too_close_to_tell": 7}, "mean_difference": -0.013, "mean_absolute_difference_as_percent_of_the_mean_size": 3.2, "mean_absolute_difference_in_changes_between_members_as_percent_of_their_mean_size": 12.3}, "RPBE against r²SCAN": {"on_each_member's_sign": {"agree": 33, "disagree": 0}, "on_each_pair's_order": {"agree": 512, "disagree": 4, "too_close_to_tell": 12}, "mean_difference": -0.162, "mean_absolute_difference_as_percent_of_the_mean_size": 2.8, "mean_absolute_difference_in_changes_between_members_as_percent_of_their_mean_size": 7.3}, "optB86b-vdW against r²SCAN": {"on_each_member's_sign": {"agree": 33, "disagree": 0}, "on_each_pair's_order": {"agree": 511, "disagree": 6, "too_close_to_tell": 11}, "mean_difference": -0.0388, "mean_absolute_difference_as_percent_of_the_mean_size": 1.9, "mean_absolute_difference_in_changes_between_members_as_percent_of_their_mean_size": 7.4}}}, {"quantity": "the migration barrier as an interstitial, along the easiest direction, in eV", "methods_and_checks": ["Calculated in the DFT code at 0 K, at r²SCAN's structures, which began from a learned potential's search. The other methods are single points. Interstitials' barriers in compounds haven't been checked against measurements."], "members": [{"member": "Li", "note": "Its own record lists a doubt.", "r²SCAN": 1.65, "PBEsol": 1.72, "RPBE": 1.58, "optB86b-vdW": 1.67}, {"member": "Be", "note": "Its own record lists a doubt.", "r²SCAN": 2.12, "PBEsol": 2.26, "RPBE": 2.09, "optB86b-vdW": 2.14}, {"member": "Na", "note": "In its lowest form the guest has taken a host atom's site, and pushed that atom out. Its own record lists a doubt.", "r²SCAN": 1.19, "PBEsol": 1.9, "RPBE": 1.65, "optB86b-vdW": 1.49}, {"member": "Mg", "note": "Its own record lists a doubt.", "r²SCAN": 1.6, "PBEsol": 1.56, "RPBE": 1.47, "optB86b-vdW": 1.57}, {"member": "Al", "note": "Its own record lists a doubt.", "r²SCAN": 2.49, "PBEsol": 2.45, "RPBE": 2.34, "optB86b-vdW": 2.43}, {"member": "Si", "note": "Its own record lists a doubt.", "r²SCAN": 3.04, "PBEsol": 3.0, "RPBE": 2.85, "optB86b-vdW": 2.91}, {"member": "Ti", "note": "Its own record lists a doubt.", "r²SCAN": 0.8, "PBEsol": 0.64, "RPBE": 0.7, "optB86b-vdW": 0.69}, {"member": "V", "note": "Its own record lists a doubt.", "r²SCAN": 1.11, "PBEsol": 0.94, "RPBE": 1.01, "optB86b-vdW": 0.98}, {"member": "Cr", "note": "Its own record lists a doubt.", "r²SCAN": 1.34, "PBEsol": 1.24, "RPBE": 1.26, "optB86b-vdW": 1.25}, {"member": "Mn", "note": "Its own record lists a doubt.", "r²SCAN": 1.88, "PBEsol": 1.62, "RPBE": 1.64, "optB86b-vdW": 1.59}, {"member": "Fe", "note": "Its own record lists a doubt.", "r²SCAN": 2.02, "PBEsol": 2.09, "RPBE": 1.99, "optB86b-vdW": 2.01}, {"member": "Co", "note": "Its own record lists a doubt.", "r²SCAN": 2.42, "PBEsol": 2.52, "RPBE": 2.37, "optB86b-vdW": 2.41}, {"member": "Ni", "note": "Its own record lists a doubt.", "r²SCAN": 2.49, "PBEsol": 2.61, "RPBE": 2.42, "optB86b-vdW": 2.48}, {"member": "Cu", "note": "Its own record lists a doubt.", "r²SCAN": 2.34, "PBEsol": 2.46, "RPBE": 2.26, "optB86b-vdW": 2.33}, {"member": "Zn", "note": "Its own record lists a doubt.", "r²SCAN": 2.2, "PBEsol": 2.26, "RPBE": 2.07, "optB86b-vdW": 2.15}, {"member": "Ga", "note": "In its lowest form the guest has taken a host atom's site, and pushed that atom out. Its own record lists a doubt.", "r²SCAN": 2.55, "PBEsol": 3.09, "RPBE": 2.76, "optB86b-vdW": 2.82}, {"member": "Ge", "note": "In its lowest form the guest has taken a host atom's site, and pushed that atom out. Its own record lists a doubt.", "r²SCAN": 3.38, "PBEsol": 3.73, "RPBE": 3.38, "optB86b-vdW": 3.49}, {"member": "Mo", "note": "Its own record lists a doubt.", "r²SCAN": 0.31, "PBEsol": 0.27, "RPBE": 0.3, "optB86b-vdW": 0.27}, {"member": "Ru", "note": "Its own record lists a doubt.", "r²SCAN": 1.1, "PBEsol": 1.03, "RPBE": 1.07, "optB86b-vdW": 1.02}, {"member": "Rh", "note": "Its own record lists a doubt.", "r²SCAN": 1.69, "PBEsol": 2.05, "RPBE": 1.76, "optB86b-vdW": 1.83}, {"member": "Pd", "note": "In its lowest form the guest has taken a host atom's site, and pushed that atom out. Its own record lists a doubt.", "r²SCAN": 2.48, "PBEsol": 3.02, "RPBE": 2.68, "optB86b-vdW": 2.76}, {"member": "Ag", "note": "In its lowest form the guest has taken a host atom's site, and pushed that atom out. Its own record lists a doubt.", "r²SCAN": 3.03, "PBEsol": 3.63, "RPBE": 3.29, "optB86b-vdW": 3.36}, {"member": "Cd", "note": "In its lowest form the guest has taken a host atom's site, and pushed that atom out. Its own record lists a doubt.", "r²SCAN": 3.21, "PBEsol": 3.89, "RPBE": 3.49, "optB86b-vdW": 3.59}, {"member": "In", "note": "In its lowest form the guest has taken a host atom's site, and pushed that atom out. Its own record lists a doubt.", "r²SCAN": 3.32, "PBEsol": 4.01, "RPBE": 3.58, "optB86b-vdW": 3.7}, {"member": "Sn", "note": "In its lowest form the guest has taken a host atom's site, and pushed that atom out. Its own record lists a doubt.", "r²SCAN": 3.74, "PBEsol": 4.1, "RPBE": 3.84, "optB86b-vdW": 3.97}, {"member": "Sb", "note": "In its lowest form the guest has taken a host atom's site, and pushed that atom out. Its own record lists a doubt.", "r²SCAN": 4.27, "PBEsol": 4.55, "RPBE": 4.16, "optB86b-vdW": 4.34}, {"member": "Ta", "note": "In its lowest form the guest has taken a host atom's site, and pushed that atom out. Its own record lists a doubt.", "r²SCAN": 0.59, "PBEsol": 0.71, "RPBE": 0.64, "optB86b-vdW": 0.64}, {"member": "W", "note": "Its own record lists a doubt.", "r²SCAN": 0.39, "PBEsol": 0.31, "RPBE": 0.38, "optB86b-vdW": 0.35}, {"member": "Re", "note": "Its own record lists a doubt.", "r²SCAN": 0.81, "PBEsol": 0.7, "RPBE": 0.79, "optB86b-vdW": 0.75}, {"member": "Os", "note": "Its own record lists a doubt.", "r²SCAN": 1.25, "PBEsol": 1.16, "RPBE": 1.23, "optB86b-vdW": 1.17}, {"member": "Ir", "note": "In its lowest form the guest has taken a host atom's site, and pushed that atom out. Its own record lists a doubt.", "r²SCAN": 1.75, "PBEsol": 2.19, "RPBE": 1.9, "optB86b-vdW": 2.0}, {"member": "Pt", "note": "In its lowest form the guest has taken a host atom's site, and pushed that atom out. Its own record lists a doubt.", "r²SCAN": 2.89, "PBEsol": 3.39, "RPBE": 3.03, "optB86b-vdW": 3.15}, {"member": "Au", "note": "In its lowest form the guest has taken a host atom's site, and pushed that atom out. Its own record lists a doubt.", "r²SCAN": 3.64, "PBEsol": 4.16, "RPBE": 3.78, "optB86b-vdW": 3.91}], "agreement": {"margin": 0.05, "PBEsol against r²SCAN": {"on_each_member's_sign": {"agree": 33, "disagree": 0}, "on_each_pair's_order": {"agree": 498, "disagree": 16, "too_close_to_tell": 14}, "mean_difference": 0.187, "mean_absolute_difference_as_percent_of_the_mean_size": 12.4, "mean_absolute_difference_in_changes_between_members_as_percent_of_their_mean_size": 27.6}, "RPBE against r²SCAN": {"on_each_member's_sign": {"agree": 33, "disagree": 0}, "on_each_pair's_order": {"agree": 506, "disagree": 9, "too_close_to_tell": 13}, "mean_difference": 0.0203, "mean_absolute_difference_as_percent_of_the_mean_size": 5.7, "mean_absolute_difference_in_changes_between_members_as_percent_of_their_mean_size": 14.5}, "optB86b-vdW against r²SCAN": {"on_each_member's_sign": {"agree": 33, "disagree": 0}, "on_each_pair's_order": {"agree": 507, "disagree": 8, "too_close_to_tell": 13}, "mean_difference": 0.0645, "mean_absolute_difference_as_percent_of_the_mean_size": 6.6, "mean_absolute_difference_in_changes_between_members_as_percent_of_their_mean_size": 16.4}}}]}